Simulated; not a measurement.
{"material": "P-4m2 AlInAs₂(001) [zincblende (100)] on Cmce LaOS(201)", "family": "junctions of semiconductors and insulators", "design": {"substrate": "LaOS", "film": "AlInAs2", "fit": 1}, "method": "One abrupt interface between two stoichiometric slabs in vacuum, at 0 K, with the film strained to the substrate. Indices are on the axes of each space group's standard setting. Each crystal was relaxed beforehand in r²SCAN+rVV10 in VASP. The learned potential PET-MAD ranked its faces and endings, and with D3 chose the arrangement, and but for magnetic metals and some other magnets set the film's thinning and inner displacements and each slab's far face, which DFT holds as they are. r²SCAN+rVV10 in our DFT code (PAW, 480 eV, dipole correction) relaxed up to 6 Å on each side of the interface, and the same atoms of each slab alone, for up to three pairs of endings. The values are those of the pair with the highest work of separation less the cost of its two cuts, which is the potential's less what the bare slabs gain in DFT. Band edges are those of the unstrained bulk crystals in HSE06, plus any spin–orbit shift from r²SCAN in VASP, lined up by the atoms' potentials in each slab's middle, and followed to the interface along any field there.", "check_against_measurements": {"summary": "The valence offsets were compared with published measurements on 103 pairs, whatever face was measured, and the conduction offsets on 40, many of them derived from measured gaps. They were 0.91 and 0.93 eV off (root mean square). Half of the valence offsets were within 0.38 eV, but 19 missed by over 1 eV, and the worst by 3.9 eV. Sorted afterwards, those with a face that is said to be made neutral by a partly filled plane, or with a warning of a field, did no better than predicting no change, and those with a gap of over 6 eV were about 1.2 eV off. The work and the dipole are unchecked. About a fifth of the library was added after this comparison: most of its magnets, ordered alloys and semimetals, every crystal of over 24 atoms, and those with Pr, Nd or a noble gas.", "properties": {"valence offset": {"bar": "missed, with a mean error in a change of 0.92 eV, against a bar of 0.35 and 1.76 for predicting no change", "least_change_taken_as_resolved": "0.95 eV"}, "conduction offset": {"bar": "missed, with a mean error in a change of 0.70 eV, against a bar of 0.35 and 1.42 for predicting no change", "least_change_taken_as_resolved": "0.95 eV"}}}, "warnings": ["Under this face, AlInAs₂'s ordered cell has planes with unlike shares of In and Al, where a random alloy's are alike. So its bare levels and the values belong to this ordering and ending, and needn't be the alloy's.", "AlInAs₂ is a small ordered cell, which stands for a crystal whose mixed atoms are usually disordered. Its gap and band edges may differ from a random one's by a few tenths of an eV.", "Nothing tests how far the two crystals would react in time, or whether this interface could be grown. Other faces, endings or oxygen contents can give very different values."], "caution": "Some of these results are doubtful; see the notes after them.", "substrate": {"formula": "LaOS", "space_group": "Cmce", "lattice_lengths_A": [13.189, 5.927, 5.923], "face": "(201)", "cells_in_the_ending": 1, "outer_planes_before_relaxing": "O, LaS at 0.4 Å, LaS at 1.8 Å, O₂ at 2.2 Å (the cut goes through a plane of O₂, and leaves it partly filled, with O)", "on_the_relaxed_bare_face": "each element's outermost atom lies at a depth of 0.0 Å for S, 0.1 Å for O and 0.4 Å for La", "hse06_gap_eV": 2.51, "r2scan_rvv10_gap_without_spin_orbit_coupling_eV": 1.82, "spin_orbit_coupling_included": true, "bare_ionisation_energy_eV": 4.65, "bare_electron_affinity_eV": 2.14}, "film": {"formula": "AlInAs2", "space_group": "P-4m2", "lattice_lengths_A": [4.14, 4.14, 5.898], "face": "(001)", "cells_in_the_ending": 2, "outer_planes_before_relaxing": "In, As₂ at 1.6 Å, Al₂ at 2.9 Å", "on_the_relaxed_bare_face": "each element's outermost atom lies at a depth of 0.0 Å for In, 0.3 Å for As and 1.7 Å for Al", "note": "The lattice lengths are the unstrained crystal's, and the bare levels the strained film's.", "hse06_gap_eV": 1.4, "r2scan_rvv10_gap_without_spin_orbit_coupling_eV": 1.22, "spin_orbit_coupling_included": true, "bare_ionisation_energy_eV": 4.97, "bare_electron_affinity_eV": 3.58}, "fit": "6 cells of AlInAs₂(001) on 2 of LaOS(201), with [1-10] along [010], in 105.1 Å² and 204 atoms; the film is strained by +1.2% and +0.9% in the plane and −1.2% along its normal", "values": {"valence_offset_eV": 0.6, "conduction_offset_eV": -0.52, "work_of_separation_J_per_m2": 0.83, "shortest_distance_across_A": 2.12, "interface_dipole_eV": 0.92, "alignment": "straddling (type I), with the lower conduction edge in AlInAs₂ and the higher valence edge in AlInAs₂"}, "standard_errors": {}, "definitions": {"valence_offset_eV": "The film's valence edge less the substrate's.", "conduction_offset_eV": "The film's conduction edge less the substrate's.", "work_of_separation_J_per_m2": "The energy to part the interface into two relaxed slabs, with the film still strained.", "shortest_distance_across_A": "The shortest distance between an atom of the substrate and one of the film.", "interface_dipole_eV": "How far joining raises the film's levels against the substrate's, from where a common vacuum level puts them."}, "search": ["the learned potential PET-MAD, with D3's dispersion, relaxed 32 placings, and has a work of separation of 0.81 J/m² for this one", "LaOS ends, before relaxing and in one cell of its face, in O, LaS at 0.4 Å, LaS at 1.8 Å, O₂ at 2.2 Å (the cut goes through a plane of O₂, and leaves it partly filled, with O)", "AlInAs₂(001) is made neutral by a partly filled outer plane, and ends, before relaxing and in 2 cells of its face, in In, As₂ at 1.6 Å, Al₂ at 2.9 Å", "AlInAs₂'s indices are on its ordered cell's axes, and its (001) is the (100) face of its parent zincblende"], "other_endings": [], "bonding": "shortest distance across 2.12 Å (In–O, the film's atom first); contacts within 1.17 times their covalent radii and 0.7 Å of both atoms' shortest: In–O 1.9 per nm² at 2.12–2.16 Å, In–S 1.0 per nm² at 2.56 Å, As–La 2.9 per nm² at 3.08–3.23 Å, Al–La 1.0 per nm² at 3.77 Å", "structure": {"cell_A": [[5.927, 0.0, 0.0], [0.0, 17.728, 0.0], [0.0, 0.0, 56.0]], "symbols": "O La S S La O O La S S La O O La S S La O O La S S La O O La S S La O O La S S La O O La S S La O O La S S La O O La S S La O O La S S La O O La S S La O O La S S La O O La S S La O O La S S La O O La S S La O O La S S La O O La S S La O O La S S La O In As As Al Al As As In In As As Al Al As As In In As As Al Al As As In In As As Al Al As As In In As As Al Al As As In In As As Al Al As As In In As As Al Al As As In In As As Al Al As As In In As As Al Al As As In In As As Al Al As As In In As As Al Al As As In In As As Al Al As As In", "substrate_atoms": 108, "positions_from_the_learned_potential_A": [[1.78, 4.88, 6.88], [0.29, 3.35, 7.28], [4.67, 0.84, 6.78], [3.1, 9.41, 8.31], [2.88, 5.38, 8.67], [1.63, 3.46, 9.17], [4.57, 3.62, 8.9], [3.19, 1.59, 9.33], [0.79, 7.49, 9.55], [5.17, 6.52, 10.62], [0.09, 3.4, 10.95], [1.58, 1.47, 11.18], [4.52, 1.61, 11.26], [2.97, 8.54, 11.53], [2.23, 5.52, 11.75], [3.7, 4.49, 12.86], [2.96, 1.43, 13.09], [4.41, 8.43, 13.41], [1.45, 8.43, 13.41], [5.93, 6.57, 13.72], [0.74, 3.5, 13.96], [5.19, 2.51, 15.06], [2.96, 8.31, 15.3], [4.48, 6.45, 15.61], [1.51, 6.45, 15.61], [2.96, 4.59, 15.93], [2.22, 1.52, 16.16], [3.7, 0.53, 17.26], [5.93, 6.34, 17.5], [4.41, 4.47, 17.81], [1.45, 4.47, 17.81], [5.93, 2.61, 18.13], [3.7, 8.41, 18.37], [2.22, 7.42, 19.47], [2.96, 4.36, 19.7], [4.48, 2.49, 20.02], [1.51, 2.49, 20.02], [2.96, 0.63, 20.33], [5.19, 6.43, 20.57], [0.72, 5.43, 21.72], [0.0, 2.38, 21.93], [4.4, 0.45, 22.26], [1.45, 0.48, 22.27], [2.9, 7.51, 22.5], [3.67, 4.48, 22.79], [2.14, 3.52, 23.9], [2.96, 0.37, 24.11], [1.42, 7.4, 24.61], [4.41, 7.55, 24.3], [5.79, 5.57, 24.74], [5.07, 2.46, 24.91], [0.57, 1.23, 25.8], [3.1, 7.79, 26.24], [4.63, 6.12, 26.58], [4.74, 13.74, 6.88], [3.26, 12.21, 7.28], [1.7, 9.71, 6.78], [0.14, 0.54, 8.31], [5.84, 14.24, 8.67], [4.6, 12.33, 9.17], [1.6, 12.49, 8.9], [0.23, 10.46, 9.33], [3.75, 16.35, 9.55], [2.21, 15.38, 10.62], [3.06, 12.27, 10.95], [4.54, 10.33, 11.18], [1.56, 10.48, 11.26], [0.01, 17.4, 11.53], [5.19, 14.38, 11.75], [0.74, 13.36, 12.86], [5.93, 10.29, 13.09], [1.45, 17.29, 13.41], [4.41, 17.29, 13.41], [2.96, 15.43, 13.72], [3.7, 12.37, 13.96], [2.22, 11.38, 15.06], [5.93, 17.18, 15.3], [1.51, 15.31, 15.61], [4.48, 15.31, 15.61], [5.93, 13.45, 15.93], [5.19, 10.39, 16.16], [0.74, 9.4, 17.26], [2.96, 15.2, 17.5], [1.45, 13.34, 17.81], [4.41, 13.34, 17.81], [2.96, 11.47, 18.13], [0.74, 17.27, 18.37], [5.19, 16.28, 19.47], [5.93, 13.22, 19.7], [1.51, 11.36, 20.02], [4.48, 11.36, 20.02], [5.93, 9.49, 20.33], [2.22, 15.29, 20.57], [3.69, 14.29, 21.71], [3.01, 11.25, 21.87], [1.45, 9.39, 22.24], [4.41, 9.35, 22.12], [5.92, 16.33, 22.54], [0.83, 13.3, 22.72], [5.2, 12.34, 23.74], [5.86, 9.37, 24.02], [4.43, 16.09, 24.56], [1.53, 16.13, 24.42], [2.84, 14.2, 24.72], [2.88, 10.77, 25.0], [4.45, 10.49, 26.35], [0.06, 15.93, 26.26], [1.13, 13.95, 26.23], [2.92, 9.75, 49.22], [1.18, 13.9, 49.03], [4.68, 11.49, 49.03], [5.9, 9.75, 47.62], [2.94, 12.7, 47.62], [1.47, 11.21, 46.27], [4.41, 14.19, 46.26], [2.94, 9.74, 44.68], [5.9, 12.7, 44.68], [1.45, 14.18, 43.1], [4.42, 11.22, 43.1], [5.9, 9.74, 41.77], [2.94, 12.7, 41.77], [1.45, 11.22, 40.44], [4.42, 14.18, 40.44], [2.94, 9.74, 38.86], [5.9, 12.7, 38.86], [1.45, 14.18, 37.28], [4.42, 11.22, 37.28], [5.9, 9.74, 35.95], [2.94, 12.7, 35.95], [1.45, 11.22, 34.61], [4.42, 14.18, 34.61], [2.94, 9.74, 33.03], [5.9, 12.7, 33.03], [1.48, 14.13, 31.39], [4.38, 11.3, 31.46], [5.91, 9.84, 30.19], [2.93, 12.66, 29.95], [1.66, 10.87, 28.68], [4.28, 14.31, 28.49], [0.14, 12.61, 27.57], [2.92, 15.66, 49.22], [1.18, 2.09, 49.03], [4.68, 17.4, 49.03], [5.9, 15.66, 47.62], [2.94, 0.89, 47.62], [1.47, 17.12, 46.27], [4.41, 2.37, 46.26], [2.94, 15.65, 44.68], [5.9, 0.88, 44.68], [1.45, 2.36, 43.1], [4.42, 17.13, 43.1], [5.9, 15.65, 41.77], [2.94, 0.88, 41.77], [1.45, 17.13, 40.44], [4.42, 2.36, 40.44], [2.94, 15.65, 38.86], [5.9, 0.88, 38.86], [1.45, 2.36, 37.28], [4.42, 17.13, 37.28], [5.9, 15.65, 35.95], [2.94, 0.88, 35.95], [1.45, 17.13, 34.61], [4.42, 2.36, 34.61], [2.94, 15.65, 33.03], [5.9, 0.88, 33.03], [1.47, 2.33, 31.46], [4.48, 17.08, 31.43], [0.02, 15.59, 30.02], [3.04, 0.91, 30.14], [1.76, 16.98, 28.69], [4.14, 2.71, 28.8], [0.12, 1.17, 28.31], [2.92, 3.84, 49.22], [1.18, 8.0, 49.03], [4.68, 5.58, 49.03], [5.9, 3.84, 47.62], [2.94, 6.79, 47.62], [1.47, 5.3, 46.27], [4.41, 8.28, 46.26], [2.94, 3.84, 44.68], [5.9, 6.79, 44.68], [1.45, 8.27, 43.1], [4.42, 5.31, 43.1], [5.9, 3.84, 41.77], [2.94, 6.79, 41.77], [1.45, 5.31, 40.44], [4.42, 8.27, 40.44], [2.94, 3.84, 38.86], [5.9, 6.79, 38.86], [1.45, 8.27, 37.28], [4.42, 5.31, 37.28], [5.9, 3.84, 35.95], [2.94, 6.79, 35.95], [1.45, 5.31, 34.61], [4.42, 8.27, 34.61], [2.94, 3.84, 33.03], [5.9, 6.79, 33.03], [1.4, 8.28, 31.51], [4.44, 5.3, 31.5], [5.92, 3.85, 30.13], [2.86, 6.75, 30.24], [1.72, 5.11, 28.66], [4.14, 8.5, 29.08], [5.63, 6.6, 28.38]], "relaxed_positions_A": [[1.78, 4.88, 6.88], [0.29, 3.35, 7.28], [4.67, 0.84, 6.78], [3.1, 9.41, 8.31], [2.88, 5.38, 8.67], [1.63, 3.46, 9.17], [4.57, 3.62, 8.9], [3.19, 1.59, 9.33], [0.79, 7.49, 9.55], [5.17, 6.52, 10.62], [0.09, 3.4, 10.95], [1.58, 1.47, 11.18], [4.52, 1.61, 11.26], [2.97, 8.54, 11.53], [2.23, 5.52, 11.75], [3.7, 4.49, 12.86], [2.96, 1.43, 13.09], [4.41, 8.43, 13.41], [1.45, 8.43, 13.41], [5.93, 6.57, 13.72], [0.74, 3.5, 13.96], [5.19, 2.51, 15.06], [2.96, 8.31, 15.3], [4.48, 6.45, 15.61], [1.51, 6.45, 15.61], [2.96, 4.59, 15.93], [2.22, 1.52, 16.16], [3.7, 0.53, 17.26], [5.93, 6.34, 17.5], [4.41, 4.47, 17.81], [1.45, 4.47, 17.81], [5.93, 2.61, 18.13], [3.7, 8.41, 18.37], [2.22, 7.42, 19.47], [2.96, 4.36, 19.7], [4.48, 2.49, 20.02], [1.51, 2.49, 20.02], [2.96, 0.63, 20.33], [5.19, 6.43, 20.57], [0.7, 5.44, 21.72], [0.0, 2.38, 21.94], [4.41, 0.44, 22.26], [1.46, 0.48, 22.26], [2.91, 7.52, 22.55], [3.67, 4.47, 22.8], [2.13, 3.52, 23.89], [2.97, 0.38, 24.11], [1.41, 7.39, 24.63], [4.41, 7.54, 24.33], [5.78, 5.57, 24.77], [5.09, 2.46, 24.91], [0.57, 1.23, 25.83], [3.09, 7.77, 26.29], [4.61, 6.08, 26.61], [4.74, 13.74, 6.88], [3.26, 12.21, 7.28], [1.7, 9.71, 6.78], [0.14, 0.54, 8.31], [5.84, 14.24, 8.67], [4.6, 12.33, 9.17], [1.6, 12.49, 8.9], [0.23, 10.46, 9.33], [3.75, 16.35, 9.55], [2.21, 15.38, 10.62], [3.06, 12.27, 10.95], [4.54, 10.33, 11.18], [1.56, 10.48, 11.26], [0.01, 17.4, 11.53], [5.19, 14.38, 11.75], [0.74, 13.36, 12.86], [5.93, 10.29, 13.09], [1.45, 17.29, 13.41], [4.41, 17.29, 13.41], [2.96, 15.43, 13.72], [3.7, 12.37, 13.96], [2.22, 11.38, 15.06], [5.93, 17.18, 15.3], [1.51, 15.31, 15.61], [4.48, 15.31, 15.61], [5.93, 13.45, 15.93], [5.19, 10.39, 16.16], [0.74, 9.4, 17.26], [2.96, 15.2, 17.5], [1.45, 13.34, 17.81], [4.41, 13.34, 17.81], [2.96, 11.47, 18.13], [0.74, 17.27, 18.37], [5.19, 16.28, 19.47], [5.93, 13.22, 19.7], [1.51, 11.36, 20.02], [4.48, 11.36, 20.02], [5.93, 9.49, 20.33], [2.22, 15.29, 20.57], [3.68, 14.3, 21.71], [3.0, 11.24, 21.89], [1.44, 9.38, 22.24], [4.42, 9.35, 22.14], [5.93, 16.33, 22.58], [0.82, 13.3, 22.76], [5.19, 12.35, 23.78], [5.87, 9.36, 24.05], [4.45, 16.12, 24.58], [1.55, 16.14, 24.43], [2.86, 14.2, 24.76], [2.83, 10.77, 24.97], [4.36, 10.47, 26.38], [0.08, 15.92, 26.29], [1.17, 13.95, 26.24], [2.92, 9.75, 49.23], [1.18, 13.91, 49.04], [4.68, 11.49, 49.04], [5.9, 9.75, 47.63], [2.94, 12.71, 47.63], [1.47, 11.21, 46.28], [4.41, 14.19, 46.27], [2.94, 9.75, 44.7], [5.9, 12.7, 44.7], [1.46, 14.18, 43.11], [4.42, 11.22, 43.11], [5.9, 9.75, 41.78], [2.94, 12.7, 41.78], [1.46, 11.22, 40.45], [4.42, 14.18, 40.45], [2.94, 9.75, 38.87], [5.9, 12.7, 38.87], [1.46, 14.18, 37.29], [4.42, 11.22, 37.29], [5.9, 9.75, 35.96], [2.94, 12.7, 35.96], [1.46, 11.22, 34.63], [4.42, 14.18, 34.63], [2.94, 9.75, 33.04], [5.9, 12.7, 33.04], [1.48, 14.13, 31.4], [4.38, 11.31, 31.47], [5.92, 9.86, 30.2], [2.92, 12.65, 29.95], [1.65, 10.87, 28.66], [4.27, 14.31, 28.48], [0.13, 12.6, 27.58], [2.92, 15.66, 49.23], [1.18, 2.09, 49.04], [4.68, 17.4, 49.04], [5.9, 15.66, 47.63], [2.94, 0.89, 47.63], [1.47, 17.12, 46.28], [4.41, 2.38, 46.27], [2.94, 15.66, 44.7], [5.9, 0.88, 44.7], [1.46, 2.36, 43.11], [4.42, 17.13, 43.11], [5.9, 15.66, 41.78], [2.94, 0.88, 41.78], [1.46, 17.13, 40.45], [4.42, 2.36, 40.45], [2.94, 15.66, 38.87], [5.9, 0.88, 38.87], [1.46, 2.36, 37.29], [4.42, 17.13, 37.29], [5.9, 15.66, 35.96], [2.94, 0.88, 35.96], [1.46, 17.13, 34.63], [4.42, 2.36, 34.63], [2.94, 15.66, 33.04], [5.9, 0.88, 33.04], [1.45, 2.35, 31.46], [4.48, 17.09, 31.44], [0.0, 15.58, 30.04], [3.05, 0.93, 30.17], [1.75, 16.97, 28.74], [4.13, 2.69, 28.75], [0.14, 1.18, 28.36], [2.92, 3.84, 49.23], [1.18, 8.0, 49.04], [4.68, 5.58, 49.04], [5.9, 3.84, 47.63], [2.94, 6.8, 47.63], [1.47, 5.31, 46.28], [4.41, 8.28, 46.27], [2.94, 3.84, 44.7], [5.9, 6.79, 44.7], [1.46, 8.27, 43.11], [4.42, 5.32, 43.11], [5.9, 3.84, 41.78], [2.94, 6.79, 41.78], [1.46, 5.32, 40.45], [4.42, 8.27, 40.45], [2.94, 3.84, 38.87], [5.9, 6.79, 38.87], [1.46, 8.27, 37.29], [4.42, 5.32, 37.29], [5.9, 3.84, 35.96], [2.94, 6.79, 35.96], [1.46, 5.32, 34.63], [4.42, 8.27, 34.63], [2.94, 3.84, 33.04], [5.9, 6.79, 33.04], [1.41, 8.29, 31.51], [4.43, 5.31, 31.5], [5.89, 3.85, 30.13], [2.86, 6.75, 30.24], [1.72, 5.12, 28.65], [4.16, 8.51, 29.08], [5.64, 6.6, 28.4]], "largest_force_eV_per_A": 0.072}, "notes_on_the_results": {"known_limit": "Our DFT code often warns that a k-mesh, which is shifted off Γ, lacks the crystal's symmetry. For 107 bulk crystals with that warning, the HSE06 gaps were within 0.1 eV of VASP's. Its effect on the slabs is untested. ", "warnings": ["LaOS's bare levels, and so the dipole, are those of its partly filled plane, and may be far from a real surface's. So may the line-up, where the crystals hardly bond.", "AlInAs₂'s bare levels, and so the dipole, are those of its partly filled plane, and may be far from a real surface's. So may the line-up, where the crystals hardly bond.", "The joined cell has rearranged, moving an atom of In in AlInAs₂ by 1.2 Å, and another search could end elsewhere.", "Alone, the slab of LaOS has rearranged, moving an atom of S by 1.2 Å, much as in the joined cell. Its bare levels are that slab's, and the work is measured against it.", "Alone, the slab of AlInAs₂ has rearranged, moving an atom of In by 1.2 Å, much as in the joined cell. Its bare levels are that slab's, and the work is measured against it."]}, "run_times": ["structure search with the learned potential PET-MAD and D3 (204 atoms): 593 s on 16 vCPUs (AMD EPYC).", "r²SCAN+rVV10 potentials and edges of a bulk crystal in our DFT code, 2 runs (4 to 12 atoms): 4 to 8 s each on 16 vCPUs (AMD EPYC).", "HSE06 band edges of a bulk crystal in our DFT code, 2 runs (4 to 12 atoms): 7 to 12 s each on 16 vCPUs (AMD EPYC).", "r²SCAN+rVV10 relaxation of a slab in our DFT code, 3 runs (96 to 204 atoms): 136 to 1,775 s each on 16 vCPUs (AMD EPYC, Intel Xeon).", "r²SCAN+rVV10 single point of a slab in our DFT code, 3 runs (96 to 204 atoms): 97 to 493 s each on 16 vCPUs (AMD EPYC, Intel Xeon)."]}